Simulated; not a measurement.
{"formula": "Cu6NbWTe8", "space_group": "P-4m2", "property": "plasma frequency and Fermi velocity", "method": {"name": "r²SCAN+rVV10", "program": "The DFT code and BoltzTraP2 26.3.1", "known_error": "In our tests on 28 metals, its plasma frequencies missed the measured ones by 13% in the median and were mostly too high, most of all in the magnets Fe and FeSn, at 1.7 and 2.6 times the measured."}, "notes": ["BoltzTraP2 interpolated the bands from 64 irreducible k-points. The sums over the Fermi surface are at 300 K, without spin–orbit coupling. The plasma frequency is Drude's, unscreened. All electrons are taken to have one mean free path λ, which isn't calculated. Correlations that make electrons heavier are left out.", "These are the figures of the magnetic order that is given, and can change much with that order.", "The remaining notes are on the crystal's structure and ground state.", "The magnetic orders were compared without spin–orbit coupling, which is strong on W, and can change which is lowest.", "r²SCAN+rVV10 can give a metal moments that are too large, or that the real one lacks, and can choose the wrong order."], "caution": "The crystal's structure or ground state is in some doubt; see the notes after the results.", "structure": {"cell": {"a": 8.283, "c": 5.912}, "sites": [["Cu", "1a", 0, 0, 0], ["Cu", "1b", 0.5, 0.5, 0], ["Cu", "4i", 0.2492, 0.2492, 0.5], ["Nb", "1c", 0.5, 0.5, 0.5], ["W", "1d", 0, 0, 0.5], ["Te", "4j", 0.2572, 0, 0.2419], ["Te", "4k", 0.2384, 0.5, 0.2391]], "relaxed_in": "r²SCAN+rVV10", "starting_structure": "a guess, made by putting other elements into another crystal's structure, and relaxing or resizing it with learned potentials"}, "values": {"plasma_frequency_eV": 1.14, "rms_fermi_velocity_1e5_m_per_s": 1.96, "resistivity_times_mean_free_path_1e-16_ohm_m2": 80.6, "lowest_plasma_frequency_eV": 1.04, "highest_plasma_frequency_eV": 1.34, "resistivity_times_mean_free_path_along_best_axis_1e-16_ohm_m2": 61.6, "resistivity_times_mean_free_path_along_worst_axis_1e-16_ohm_m2": 95.2, "spin_polarisation_of_current_percent": 81}, "ground_state": {"method": "r²SCAN+rVV10", "program": "dft", "energy_above_hull_meV_per_atom": 40, "magnetic_order": "ferromagnetic", "kind_of_order_is_decided_in_this_method": false}, "notes_on_the_results": {"notes": ["The plasma frequency is 1.04 eV in the ab plane and 1.34 along c, with a root mean square of 1.14.", "The resistivity times λ is 95.2 × 10⁻¹⁶ Ω m² in the ab plane and 61.6 along c, with a harmonic mean of 80.6.", "The mean plasma frequency is 1.09 eV for the majority spin and 0.35 eV for the minority spin, which add in squares. In these sums the two spins have 0.28 and 0.05 states per eV and atom, with root-mean-square velocities of 2.01 and 1.58 × 10⁵ m/s. With one relaxation time, the current's spin polarisation is 81%, in favour of the majority spin.", "The remaining notes are on the crystal's structure and ground state.", "The magnetic order is undecided, since the lowest states are too close to rank with confidence.", "The ground state's Fermi level lies about 0.4 eV above a gap of about 0.7 eV, with 1 electron between them for every 16 atoms."]}, "run_times": {"this_property": ["r²SCAN+rVV10 single point with band energies, 3 runs (16 atoms, 512 k-points, spin-polarised): from 65 s (bands at 30 k-points) to 3.9 min (bands at 320 k-points) on 16 vCPUs (AMD EPYC), summing to 6.3 min.", "BoltzTraP2, band interpolation and Boltzmann transport, 2 runs (16 atoms, 10 bands): 3 s (30 irreducible k-points) and 3 s (64 irreducible k-points) on 4 vCPUs (AMD EPYC).", "Together these used 1.7 vCPU-hours."]}}